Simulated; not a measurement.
{"property": "ideal tensile strength", "host": "Ti2N", "host_structure": "anti-rutile-type", "load": "tension along [0 0 1]", "series": ["Ideal strengths of anti-rutile-type Ti2N", "The ideal strength of anti-rutile-type crystals in tension along [0 0 1]"], "definition": "The crystal is stretched along [0 0 1], which is z, with its atoms and the other five stresses relaxed. The x axis is along [1 0 0]. The ideal strength is the first peak of the true stress against the engineering strain, along a path that keeps the cell's periodicity and the symmetry that the load leaves. It is an upper bound for a crystal with no defects, and real ones usually fail far below it.", "method": "r²SCAN, PBEsol and RPBE each relaxed the crystal and followed its own path, in VASP 6.6.1 (a patched build), in a cell of 6 atoms with 1,372 k-points and Methfessel–Paxton smearing of 0.2 eV. All values are from plane waves to 600 eV and the PAW datasets Ti_sv_GW and N_GW_new. Stresses were corrected for the basis's Pulay stress. An optimiser of ours relaxed whatever the load's symmetry leaves free, until what was left should change the stress by about 1% or 0.02 GPa, though a point, even the peak, can be some 6% high where the crystal is about to give way. The highest point was then nudged, within that symmetry, and relaxed again more tightly. A fall of under 2% or 0.12 GPa isn't counted as a peak. The peak is the highest calculated point, so its strain can be off by half a step, and its stress can be about 2% low. The runs had no spin, and at the highest stress a start from parallel moments found no lower state. r²SCAN's path was tested near its highest stress, and further back if it was unstable there. The test took the phonons by finite displacements (Phonopy), at the 4 wavevectors of a supercell of 24 atoms with 128 k-points, and long waves in every direction from the elastic constants under that stress. It misses instabilities at other wavevectors, and any that has healed by that strain. Wavevectors are in the conventional cell's reciprocal vectors. There is no spin–orbit coupling, zero-point motion or temperature.", "known_errors": "On the cases calculated so far, the main method missed its check against published measurements, most of them taken from abstracts or at second hand: the limit in tension should be at least the strength of the best whiskers, nanowires and sheets, and was 2.4 times that at the median of 31 axes. But it was over 10% below in 5, mostly fcc metals along [1 1 0], whose measurements are themselves doubtful. Over all, the order was right in 84% of the pairs whose measurements differ by over 30%. In a sample of cases, a finer k-mesh with less smearing moved most peaks by under 1%, but several metals' by up to 7%. Where a curve pauses, the mesh can also decide whether that pause counts as the first peak, and so change the value severalfold. Single points in a second code, our DFT code, on the same structures gave most peak stresses within 2%, and all over 1 GPa within 6%. A metal's first slope is less certain than its peak. ", "peak_stress_GPa": {"r2SCAN": 41.9, "PBEsol": 42.5, "RPBE": 36.4}, "agreement": "The methods span 6.1 GPa, or 15% of their mean size.", "strain_at_the_peak_percent": {"r2SCAN": 27.5, "PBEsol": 30.0, "RPBE": 27.5}, "how_the_path_ends": {"r2SCAN, PBEsol and RPBE": "The stress passes through a smooth peak."}, "earlier_instability": "In r²SCAN no tested phonon or long wave is clearly unstable at a strain of 22.5%, where the stress is 98% of its highest.", "peak_stress_over_modulus_under_this_load_r2SCAN": 0.1, "unstrained_crystal": {"space_group": "P4_2/mnm (136)", "conventional_cell_to_which_the_indices_refer": {"r2SCAN": {"a_ang": 4.935, "c_ang": 3.022}, "PBEsol": {"a_ang": 4.903, "c_ang": 3.003}, "RPBE": {"a_ang": 4.985, "c_ang": 3.052}}, "modulus_under_this_load_from_the_elastic_constants_r2SCAN_GPa": 418, "the_same_from_a_parabola_through_the_path's_first_three_points_r2SCAN_GPa": 419, "structure_r2SCAN": {"cell_ang": [[4.935, 0.0, 0.0], [0.0, 4.935, 0.0], [0.0, 0.0, 3.022]], "atoms_ang": ["Ti 1.465 1.465 0.000", "Ti 3.469 3.469 0.000", "Ti 1.002 3.933 1.511", "Ti 3.933 1.002 1.511", "N 0.000 0.000 0.000", "N 2.467 2.467 1.511"]}}, "path_r2SCAN": {"columns": ["strain_percent", "stress_GPa", "energy_meV_per_atom", "volume_change_percent", "strain_along_x_percent", "strain_along_y_percent", "the_Ti–N_bond_that_stretches_most_ang"], "rows": ["0.0 | -0.01 | 0.0 | 0.0 | 0.0 | 0.0 | 2.072", "1.0 | 4.05 | 1.6 | 0.6 | -0.2 | -0.2 | 2.081", "2.5 | 9.66 | 9.5 | 1.5 | -0.5 | -0.5 | 2.095", "5.0 | 17.7 | 35.6 | 2.9 | -1.0 | -1.0 | 2.122", "7.5 | 24.1 | 75.0 | 4.3 | -1.5 | -1.5 | 2.149", "10.0 | 28.9 | 124.2 | 5.6 | -2.0 | -2.0 | 2.177", "12.5 | 32.7 | 180.8 | 6.8 | -2.6 | -2.6 | 2.204", "15.0 | 35.9 | 243.2 | 8.2 | -3.0 | -3.0 | 2.231", "17.5 | 38.2 | 309.9 | 9.5 | -3.5 | -3.5 | 2.26", "20.0 | 40.0 | 379.5 | 10.8 | -3.9 | -3.9 | 2.288", "22.5 | 41.0 | 450.9 | 12.0 | -4.4 | -4.4 | 2.316", "25.0 | 41.7 | 523.1 | 13.3 | -4.8 | -4.8 | 2.343", "27.5 | 41.9 | 595.4 | 14.3 | -5.3 | -5.3 | 2.37", "30.0 | 41.9 | 667.1 | 15.5 | -5.7 | -5.7 | 2.398", "32.5 | 41.5 | 737.8 | 16.6 | -6.2 | -6.2 | 2.426", "35.0 | 40.9 | 807.2 | 17.8 | -6.6 | -6.6 | 2.456"]}, "tests_of_stability_r2SCAN": {"columns": ["strain_percent", "lowest_phonon", "stiffness_of_the_softest_long_wave_GPa"], "rows": ["22.5 | 2.82 THz at q = (0.5, 0.5, 0.25) | 22.9"]}, "path_PBEsol_strain_percent_and_stress_GPa": "0.0 0.05; 1.0 4.02; 2.5 9.56; 5.0 17.6; 7.5 23.8; 10.0 28.7; 12.5 32.7; 15.0 36.0; 17.5 38.4; 20.0 40.2; 22.5 41.4; 25.0 42.1; 27.5 42.4; 30.0 42.5; 32.5 42.2; 35.0 41.8; 37.5 41.4", "path_RPBE_strain_percent_and_stress_GPa": "0.0 -0.02; 1.0 3.56; 2.5 8.49; 5.0 15.5; 7.5 21.0; 10.0 25.2; 12.5 28.6; 15.0 31.3; 17.5 33.3; 20.0 34.8; 22.5 35.7; 25.0 36.3; 27.5 36.4; 30.0 36.3; 32.5 35.9; 35.0 35.4", "at_the_highest_stress_r2SCAN": {"space_group": "P4_2/mnm (136)", "stresses_xx_yy_zz_yz_xz_xy_GPa_tension_positive": [-0.04, -0.04, 41.9, 0.0, 0.0, 0.0], "bonds_in_the_cell_with_their_lengths_unstrained_and_here_ang": ["8 Ti–N: 2.07 to 2.37", "4 Ti–N: 2.07 to 1.92"], "structure": {"cell_ang": [[4.672, 0.0, 0.0], [0.0, 4.672, 0.0], [0.0, 0.0, 3.853]], "atoms_ang": ["Ti 1.361 1.361 0.000", "Ti 3.311 3.311 0.000", "Ti 0.975 3.697 1.927", "Ti 3.697 0.975 1.927", "N 0.000 0.000 0.000", "N 2.336 2.336 1.927"]}}, "run_times": ["r²SCAN relaxation of the crystal, in VASP (6 atoms): 435 s on 32 vCPUs (AMD EPYC).", "r²SCAN relaxations along the path, in VASP (6 atoms): 1,278 s on 32 vCPUs (Intel Xeon).", "r²SCAN single point at the peak, and a trial of moments, in VASP (6 atoms): 419 s on 32 vCPUs (AMD EPYC).", "r²SCAN phonons and stiffness of the unstrained crystal, in VASP (24 atoms): 3,327 s on 32 vCPUs (AMD EPYC).", "r²SCAN phonons and stiffness of the strained crystal, in VASP (24 atoms): 2,789 s on 32 vCPUs (Intel Xeon).", "PBEsol relaxation of the crystal, in VASP (6 atoms): 79 s on 32 vCPUs (Intel Xeon).", "PBEsol relaxations along the path, in VASP (6 atoms): 497 s on 32 vCPUs (Intel Xeon).", "RPBE relaxation of the crystal, in VASP (6 atoms): 100 s on 32 vCPUs (AMD EPYC).", "RPBE relaxations along the path, in VASP (6 atoms): 733 s on 32 vCPUs (AMD EPYC)."]}